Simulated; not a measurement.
{"material": "Pnma Li₃PO₄(100) on P-3m1 BaMg₂Bi₂(10-11)", "family": "junctions of semiconductors and insulators", "design": {"substrate": "BaMg2Bi2", "film": "Li3PO4", "fit": 1}, "method": "One abrupt interface between two stoichiometric slabs in vacuum, at 0 K, with the film strained to the substrate. Indices are on the axes of each space group's standard setting. Each crystal was relaxed beforehand in r²SCAN+rVV10 in VASP. The learned potential PET-MAD ranked its faces and endings, and with D3 chose the arrangement, and but for magnetic metals and some other magnets set the film's thinning and inner displacements and each slab's far face, which DFT holds as they are. r²SCAN+rVV10 in our DFT code (PAW, 480 eV, dipole correction) relaxed up to 6 Å on each side of the interface, and the same atoms of each slab alone, for up to three pairs of endings. The values are those of the pair with the highest work of separation less the cost of its two cuts, which is the potential's less what the bare slabs gain in DFT. Band edges are those of the unstrained bulk crystals in HSE06, plus any spin–orbit shift, lined up by the atoms' potentials in each slab's middle, and followed to the interface along any field there. The spin–orbit shifts of BaMg₂Bi₂ are HSE06's own, on that build. They're how far the whole zone's edges move, against the mean potential, when the coupling is turned on.", "check_against_measurements": {"summary": "The valence offsets were compared with published measurements on 103 pairs, whatever face was measured, and the conduction offsets on 40, many of them derived from measured gaps. They were 0.91 and 0.93 eV off (root mean square). Half of the valence offsets were within 0.38 eV, but 19 missed by over 1 eV, and the worst by 3.9 eV. Sorted afterwards, those with a face that is said to be made neutral by a partly filled plane, or with a warning of a field, did no better than predicting no change, and those with a gap of over 6 eV were about 1.2 eV off. The work and the dipole are unchecked. About a fifth of the library was added after this comparison: most of its magnets, ordered alloys and semimetals, every crystal of over 24 atoms, and those with Pr, Nd or a noble gas.", "properties": {"valence offset": {"bar": "missed, with a mean error in a change of 0.92 eV, against a bar of 0.35 and 1.76 for predicting no change", "least_change_taken_as_resolved": "0.95 eV"}, "conduction offset": {"bar": "missed, with a mean error in a change of 0.70 eV, against a bar of 0.35 and 1.42 for predicting no change", "least_change_taken_as_resolved": "0.95 eV"}}}, "warnings": ["Only those faces of Li₃PO₄ that have small cells were tried, so it may have one of lower energy.", "Nothing tests how far the two crystals would react in time, or whether this interface could be grown. Other faces, endings or oxygen contents can give very different values."], "caution": "Some of these results are doubtful; see the notes after them.", "substrate": {"formula": "BaMg2Bi2", "space_group": "P-3m1", "lattice_lengths_A": [4.86, 4.86, 8.248], "face": "(10-11)", "cells_in_the_ending": 1, "outer_planes_before_relaxing": "Mg, BaBi at 1.0 Å, Bi at 1.3 Å, Mg at 2.2 Å", "on_the_relaxed_bare_face": "each element's outermost atom lies at a depth of 0.0 Å for Mg, 0.3 Å for Bi and 0.6 Å for Ba", "hse06_gap_eV": 0.49, "r2scan_rvv10_gap_without_spin_orbit_coupling_eV": 1.05, "spin_orbit_coupling_included": true, "bare_ionisation_energy_eV": 3.27, "bare_electron_affinity_eV": 2.78}, "film": {"formula": "Li3PO4", "space_group": "Pnma", "lattice_lengths_A": [10.405, 6.064, 4.876], "face": "(100)", "cells_in_the_ending": 1, "outer_planes_before_relaxing": "Li₂O₂, LiPO at 0.8 Å, O at 1.2 Å, LiO at 2.4 Å", "on_the_relaxed_bare_face": "each element's outermost atom lies at a depth of 0.0 Å for O, 0.1 Å for Li and 0.7 Å for P", "note": "The lattice lengths are the unstrained crystal's, and the bare levels the strained film's.", "hse06_gap_eV": 7.96, "r2scan_rvv10_gap_without_spin_orbit_coupling_eV": 6.7, "spin_orbit_coupling_included": false, "bare_ionisation_energy_eV": 7.41, "bare_electron_affinity_eV": -0.56}, "fit": "3 cells of Li₃PO₄(100) on 2 of BaMg₂Bi₂(10-11), with [001] along [1-210], in 90.0 Å² and 252 atoms; the film is strained by +1.8% and −0.3% in the plane and −0.8% along its normal", "values": {"valence_offset_eV": -5.15, "conduction_offset_eV": 2.33, "work_of_separation_J_per_m2": 0.53, "shortest_distance_across_A": 2.05, "interface_dipole_eV": -1.01, "alignment": "straddling (type I), with the lower conduction edge in BaMg₂Bi₂ and the higher valence edge in BaMg₂Bi₂"}, "standard_errors": {}, "definitions": {"valence_offset_eV": "The film's valence edge less the substrate's.", "conduction_offset_eV": "The film's conduction edge less the substrate's.", "work_of_separation_J_per_m2": "The energy to part the interface into two relaxed slabs, with the film still strained.", "shortest_distance_across_A": "The shortest distance between an atom of the substrate and one of the film.", "interface_dipole_eV": "How far joining raises the film's levels against the substrate's, from where a common vacuum level puts them."}, "search": ["the learned potential PET-MAD, with D3's dispersion, relaxed 32 placings, and has a work of separation of 0.72 J/m² for this one", "BaMg₂Bi₂ ends, before relaxing and in one cell of its face, in Mg, BaBi at 1.0 Å, Bi at 1.3 Å, Mg at 2.2 Å", "Li₃PO₄ ends, before relaxing and in one cell of its face, in Li₂O₂, LiPO at 0.8 Å, O at 1.2 Å, LiO at 2.4 Å"], "other_endings": [], "bonding": "shortest distance across 2.05 Å (O–Mg, the film's atom first); contacts within 1.17 times their covalent radii and 0.7 Å of both atoms' shortest: O–Mg 2.2 per nm² at 2.05–2.09 Å, Li–Mg 1.1 per nm² at 2.72 Å, O–Ba 2.2 per nm² at 2.83–3.23 Å, Li–Bi 6.7 per nm² at 3.09–3.21 Å, Li–Ba 3.3 per nm² at 3.32–3.98 Å", "structure": {"cell_A": [[4.86, 0.0, 0.0], [0.0, 18.52, 0.0], [0.0, 0.0, 56.0]], "symbols": "Mg Bi Ba Bi Mg Mg Bi Ba Bi Mg Mg Bi Ba Bi Mg Mg Bi Ba Bi Mg Mg Bi Ba Bi Mg Mg Bi Ba Bi Mg Mg Bi Ba Bi Mg Mg Bi Ba Bi Mg Mg Bi Ba Bi Mg Mg Bi Ba Bi Mg Mg Bi Ba Bi Mg Mg Bi Ba Bi Mg Li Li O O O P Li O O Li P O O O Li Li Li Li O O O P Li O O Li P O O O Li Li Li Li O O O P Li O O Li P O O O Li Li Li Li O O O P Li O O Li P O O O Li Li Li Li O O O P Li O O Li P O O O Li Li Li Li O O O P Li O O Li P O O O Li Li Li Li O O O P Li O O Li P O O O Li Li Li Li O O O P Li O O Li P O O O Li Li Li Li O O O P Li O O Li P O O O Li Li Li Li O O O P Li O O Li P O O O Li Li Li Li O O O P Li O O Li P O O O Li Li Li Li O O O P Li O O Li P O O O Li Li", "substrate_atoms": 60, "positions_from_the_learned_potential_A": [[2.43, 4.9, 7.53], [4.86, 6.36, 7.82], [2.43, 8.95, 8.1], [2.43, 2.22, 8.35], [4.86, 3.63, 9.25], [0.0, 6.78, 10.75], [2.43, 8.27, 11.61], [2.43, 1.61, 11.89], [4.86, 4.19, 12.14], [2.43, 5.66, 12.97], [2.43, 8.73, 14.55], [2.43, 0.94, 15.38], [4.86, 3.52, 15.64], [2.43, 6.1, 15.89], [0.0, 7.57, 16.72], [2.43, 1.38, 18.3], [0.0, 2.85, 19.13], [2.43, 5.43, 19.39], [4.86, 8.02, 19.64], [0.0, 0.22, 20.47], [4.86, 3.3, 22.05], [2.43, 4.76, 22.88], [4.81, 7.36, 23.16], [0.11, 0.68, 23.45], [2.58, 2.18, 24.3], [2.51, 5.34, 25.73], [4.75, 6.78, 26.62], [0.37, 18.51, 27.16], [2.9, 2.67, 27.2], [0.54, 4.25, 27.76], [4.86, 14.16, 7.53], [2.43, 15.62, 7.82], [4.86, 18.21, 8.1], [4.86, 11.48, 8.35], [2.43, 12.89, 9.25], [2.43, 16.04, 10.75], [4.86, 17.53, 11.61], [4.86, 10.87, 11.89], [2.43, 13.45, 12.14], [0.0, 14.92, 12.97], [4.86, 17.99, 14.55], [0.0, 10.2, 15.38], [2.43, 12.78, 15.64], [4.86, 15.36, 15.89], [2.43, 16.83, 16.72], [4.86, 10.64, 18.3], [2.43, 12.11, 19.13], [4.86, 14.69, 19.39], [2.43, 17.28, 19.64], [2.43, 9.48, 20.47], [2.43, 12.56, 22.05], [0.0, 14.02, 22.88], [2.48, 16.62, 23.25], [2.32, 9.93, 23.4], [4.73, 11.4, 24.18], [4.82, 14.53, 25.77], [2.54, 15.88, 26.78], [2.07, 9.33, 27.1], [4.39, 11.85, 27.02], [1.93, 13.26, 27.81], [1.57, 10.25, 48.4], [1.57, 7.29, 48.4], [3.44, 10.04, 48.47], [3.44, 7.49, 48.47], [0.64, 8.77, 47.79], [3.94, 8.77, 47.78], [3.5, 5.68, 47.73], [1.41, 5.68, 47.45], [3.47, 8.77, 46.3], [1.44, 8.77, 46.03], [0.93, 5.68, 45.97], [4.25, 5.68, 45.94], [1.45, 4.42, 45.26], [1.45, 6.95, 45.26], [3.4, 4.15, 45.2], [3.4, 7.21, 45.2], [0.97, 10.3, 43.43], [0.97, 7.24, 43.43], [3.88, 10.04, 43.36], [3.88, 7.5, 43.36], [1.83, 8.77, 42.66], [3.37, 8.77, 42.64], [3.89, 5.68, 42.53], [1.03, 5.68, 42.28], [3.87, 8.77, 41.18], [1.01, 8.77, 40.93], [1.52, 5.68, 40.83], [3.07, 5.68, 40.8], [1.02, 4.41, 40.11], [1.02, 6.95, 40.11], [3.92, 4.15, 40.04], [3.92, 7.21, 40.04], [1.49, 10.3, 38.27], [1.49, 7.24, 38.26], [3.45, 10.04, 38.2], [3.45, 7.49, 38.19], [0.64, 8.77, 37.5], [3.95, 8.77, 37.48], [3.44, 5.68, 37.37], [1.44, 5.68, 37.12], [3.46, 8.77, 36.02], [1.46, 8.77, 35.77], [0.94, 5.68, 35.66], [4.26, 5.68, 35.64], [1.45, 4.41, 34.94], [1.45, 6.95, 34.95], [3.4, 4.15, 34.87], [3.4, 7.21, 34.88], [1.02, 10.29, 33.14], [0.98, 7.23, 33.13], [3.94, 10.03, 33.02], [3.91, 7.5, 32.99], [1.86, 8.77, 32.37], [3.4, 8.77, 32.3], [3.84, 5.67, 32.28], [0.97, 5.63, 32.01], [3.86, 8.79, 30.81], [1.04, 8.76, 30.68], [1.45, 5.73, 30.55], [2.99, 5.65, 30.52], [0.83, 4.51, 29.76], [1.02, 7.04, 29.92], [3.7, 4.11, 29.86], [3.98, 7.13, 29.75], [1.57, 4.07, 48.4], [1.57, 1.12, 48.4], [3.44, 3.87, 48.47], [3.44, 1.32, 48.47], [0.64, 2.6, 47.79], [3.94, 2.59, 47.78], [3.5, 18.03, 47.73], [1.41, 18.03, 47.45], [3.47, 2.59, 46.3], [1.44, 2.59, 46.03], [0.93, 18.03, 45.97], [4.25, 18.03, 45.94], [1.45, 16.76, 45.26], [1.45, 0.77, 45.26], [3.4, 16.49, 45.2], [3.4, 1.04, 45.2], [0.97, 4.12, 43.43], [0.97, 1.06, 43.43], [3.88, 3.87, 43.36], [3.88, 1.32, 43.36], [1.83, 2.59, 42.66], [3.37, 2.59, 42.64], [3.89, 18.03, 42.53], [1.03, 18.03, 42.28], [3.87, 2.59, 41.18], [1.01, 2.59, 40.93], [1.52, 18.03, 40.83], [3.07, 18.03, 40.8], [1.02, 16.75, 40.11], [1.02, 0.78, 40.11], [3.92, 16.5, 40.04], [3.92, 1.04, 40.04], [1.49, 4.12, 38.27], [1.49, 1.07, 38.26], [3.45, 3.87, 38.2], [3.45, 1.32, 38.19], [0.64, 2.6, 37.5], [3.95, 2.59, 37.48], [3.44, 18.03, 37.37], [1.44, 18.03, 37.12], [3.46, 2.59, 36.02], [1.46, 2.59, 35.77], [0.94, 18.03, 35.66], [4.26, 18.03, 35.64], [1.45, 16.76, 34.94], [1.45, 0.78, 34.95], [3.4, 16.5, 34.87], [3.4, 1.04, 34.88], [0.92, 4.1, 33.16], [0.91, 1.06, 33.14], [3.81, 3.85, 33.06], [3.8, 1.31, 33.04], [1.75, 2.59, 32.34], [3.29, 2.59, 32.35], [3.78, 18.02, 32.21], [0.94, 18.05, 31.97], [3.79, 2.61, 30.89], [0.89, 2.58, 30.6], [1.34, 18.05, 30.49], [2.89, 18.04, 30.41], [0.78, 16.82, 29.76], [0.79, 0.79, 29.77], [3.75, 16.44, 29.7], [3.71, 1.11, 29.84], [1.57, 16.42, 48.4], [1.57, 13.46, 48.4], [3.44, 16.22, 48.47], [3.44, 13.66, 48.47], [0.64, 14.94, 47.79], [3.94, 14.94, 47.78], [3.5, 11.85, 47.73], [1.41, 11.86, 47.45], [3.47, 14.94, 46.3], [1.44, 14.94, 46.03], [0.93, 11.85, 45.97], [4.25, 11.85, 45.94], [1.45, 10.59, 45.26], [1.45, 13.12, 45.26], [3.4, 10.32, 45.2], [3.4, 13.39, 45.2], [0.97, 16.47, 43.43], [0.97, 13.41, 43.43], [3.88, 16.22, 43.36], [3.88, 13.67, 43.36], [1.83, 14.94, 42.66], [3.37, 14.94, 42.64], [3.89, 11.85, 42.53], [1.03, 11.85, 42.28], [3.87, 14.94, 41.18], [1.01, 14.94, 40.93], [1.52, 11.85, 40.83], [3.07, 11.85, 40.8], [1.02, 10.58, 40.11], [1.02, 13.13, 40.11], [3.92, 10.32, 40.04], [3.92, 13.39, 40.04], [1.49, 16.47, 38.27], [1.49, 13.41, 38.26], [3.45, 16.21, 38.2], [3.45, 13.67, 38.19], [0.64, 14.94, 37.5], [3.95, 14.94, 37.48], [3.44, 11.85, 37.37], [1.44, 11.85, 37.12], [3.46, 14.94, 36.02], [1.46, 14.94, 35.77], [0.94, 11.85, 35.66], [4.26, 11.85, 35.64], [1.45, 10.58, 34.94], [1.45, 13.13, 34.95], [3.4, 10.32, 34.87], [3.4, 13.38, 34.88], [0.97, 16.48, 33.11], [1.02, 13.45, 33.13], [3.88, 16.21, 32.98], [3.9, 13.68, 33.04], [1.84, 14.95, 32.28], [3.39, 14.93, 32.29], [4.01, 11.86, 32.36], [1.14, 11.87, 31.98], [3.9, 14.87, 30.82], [1.03, 15.04, 30.55], [1.75, 11.81, 30.57], [3.28, 11.84, 30.63], [1.29, 10.53, 29.85], [1.32, 13.09, 29.77], [4.21, 10.42, 29.86], [4.2, 13.28, 29.84]], "relaxed_positions_A": [[2.43, 4.9, 7.53], [4.86, 6.36, 7.82], [2.43, 8.95, 8.1], [2.43, 2.22, 8.35], [4.86, 3.63, 9.25], [0.0, 6.78, 10.75], [2.43, 8.27, 11.61], [2.43, 1.61, 11.89], [4.86, 4.19, 12.14], [2.43, 5.66, 12.97], [2.43, 8.73, 14.55], [2.43, 0.94, 15.38], [4.86, 3.52, 15.64], [2.43, 6.1, 15.89], [0.0, 7.57, 16.72], [2.43, 1.38, 18.3], [0.0, 2.85, 19.13], [2.43, 5.43, 19.39], [4.86, 8.02, 19.64], [0.0, 0.22, 20.47], [4.86, 3.3, 22.05], [2.43, 4.76, 22.88], [4.82, 7.35, 23.12], [0.11, 0.68, 23.47], [2.58, 2.16, 24.28], [2.51, 5.35, 25.71], [4.75, 6.82, 26.63], [0.39, 18.53, 27.1], [2.92, 2.69, 27.21], [0.55, 4.25, 27.77], [4.86, 14.16, 7.53], [2.43, 15.62, 7.82], [4.86, 18.21, 8.1], [4.86, 11.48, 8.35], [2.43, 12.89, 9.25], [2.43, 16.04, 10.75], [4.86, 17.53, 11.61], [4.86, 10.87, 11.89], [2.43, 13.45, 12.14], [0.0, 14.92, 12.97], [4.86, 17.99, 14.55], [0.0, 10.2, 15.38], [2.43, 12.78, 15.64], [4.86, 15.36, 15.89], [2.43, 16.83, 16.72], [4.86, 10.64, 18.3], [2.43, 12.11, 19.13], [4.86, 14.69, 19.39], [2.43, 17.28, 19.64], [2.43, 9.48, 20.47], [2.43, 12.56, 22.05], [0.0, 14.02, 22.88], [2.48, 16.62, 23.21], [2.33, 9.92, 23.39], [4.73, 11.39, 24.16], [4.84, 14.54, 25.75], [2.57, 15.9, 26.8], [2.11, 9.35, 26.9], [4.41, 11.86, 27.02], [1.94, 13.25, 27.81], [1.55, 10.25, 48.45], [1.55, 7.29, 48.45], [3.42, 10.04, 48.52], [3.43, 7.49, 48.53], [0.62, 8.77, 47.84], [3.93, 8.77, 47.83], [3.49, 5.68, 47.78], [1.39, 5.68, 47.5], [3.45, 8.76, 46.35], [1.42, 8.77, 46.08], [0.91, 5.68, 46.03], [4.23, 5.68, 46.0], [1.44, 4.41, 45.31], [1.43, 6.95, 45.31], [3.39, 4.15, 45.25], [3.39, 7.21, 45.25], [0.95, 10.3, 43.48], [0.96, 7.24, 43.48], [3.86, 10.04, 43.41], [3.86, 7.49, 43.41], [1.81, 8.77, 42.71], [3.36, 8.77, 42.69], [3.87, 5.68, 42.59], [1.01, 5.68, 42.33], [3.85, 8.77, 41.23], [0.99, 8.77, 40.98], [1.51, 5.68, 40.88], [3.05, 5.68, 40.85], [1.0, 4.41, 40.16], [1.0, 6.95, 40.16], [3.91, 4.15, 40.09], [3.91, 7.21, 40.09], [1.48, 10.3, 38.32], [1.48, 7.24, 38.32], [3.43, 10.04, 38.25], [3.43, 7.49, 38.25], [0.62, 8.77, 37.55], [3.94, 8.77, 37.53], [3.42, 5.68, 37.42], [1.42, 5.68, 37.17], [3.44, 8.77, 36.07], [1.44, 8.77, 35.82], [0.93, 5.68, 35.72], [4.24, 5.68, 35.69], [1.43, 4.41, 35.0], [1.43, 6.95, 35.0], [3.39, 4.15, 34.93], [3.38, 7.21, 34.93], [1.01, 10.3, 33.15], [0.97, 7.22, 33.14], [3.93, 10.03, 33.08], [3.9, 7.5, 33.06], [1.85, 8.77, 32.42], [3.39, 8.77, 32.35], [3.83, 5.67, 32.28], [0.96, 5.62, 32.04], [3.86, 8.8, 30.87], [1.06, 8.77, 30.69], [1.43, 5.72, 30.57], [2.97, 5.64, 30.54], [0.82, 4.5, 29.78], [0.99, 7.04, 29.96], [3.68, 4.1, 29.85], [3.95, 7.15, 29.73], [1.55, 4.07, 48.45], [1.55, 1.12, 48.45], [3.42, 3.87, 48.52], [3.43, 1.32, 48.53], [0.62, 2.6, 47.84], [3.93, 2.59, 47.83], [3.49, 18.03, 47.78], [1.39, 18.03, 47.5], [3.45, 2.59, 46.35], [1.42, 2.59, 46.08], [0.91, 18.03, 46.03], [4.23, 18.02, 46.0], [1.44, 16.76, 45.31], [1.43, 0.77, 45.31], [3.39, 16.49, 45.25], [3.39, 1.04, 45.25], [0.95, 4.12, 43.48], [0.96, 1.06, 43.48], [3.86, 3.87, 43.41], [3.86, 1.32, 43.41], [1.81, 2.59, 42.71], [3.36, 2.59, 42.69], [3.87, 18.03, 42.59], [1.01, 18.03, 42.33], [3.85, 2.59, 41.23], [0.99, 2.59, 40.98], [1.51, 18.03, 40.88], [3.05, 18.03, 40.85], [1.0, 16.75, 40.16], [1.0, 0.78, 40.16], [3.91, 16.5, 40.09], [3.91, 1.04, 40.09], [1.48, 4.12, 38.32], [1.48, 1.06, 38.32], [3.43, 3.87, 38.25], [3.43, 1.32, 38.25], [0.62, 2.59, 37.55], [3.94, 2.59, 37.53], [3.42, 18.03, 37.42], [1.42, 18.03, 37.17], [3.44, 2.59, 36.07], [1.44, 2.59, 35.82], [0.93, 18.03, 35.72], [4.24, 18.03, 35.69], [1.43, 16.75, 35.0], [1.43, 0.78, 35.0], [3.39, 16.5, 34.93], [3.38, 1.04, 34.93], [0.9, 4.1, 33.17], [0.9, 1.05, 33.15], [3.8, 3.84, 33.12], [3.79, 1.31, 33.09], [1.74, 2.58, 32.38], [3.28, 2.58, 32.39], [3.78, 18.02, 32.2], [0.93, 18.06, 32.0], [3.78, 2.6, 30.94], [0.91, 2.58, 30.6], [1.33, 18.04, 30.51], [2.89, 18.03, 30.45], [0.77, 16.8, 29.8], [0.78, 0.78, 29.79], [3.74, 16.43, 29.69], [3.69, 1.11, 29.82], [1.55, 16.42, 48.45], [1.55, 13.46, 48.45], [3.42, 16.22, 48.52], [3.43, 13.66, 48.53], [0.62, 14.94, 47.84], [3.93, 14.94, 47.83], [3.49, 11.85, 47.78], [1.39, 11.85, 47.5], [3.45, 14.94, 46.35], [1.42, 14.94, 46.08], [0.91, 11.85, 46.03], [4.23, 11.85, 46.0], [1.44, 10.59, 45.31], [1.43, 13.12, 45.31], [3.39, 10.32, 45.25], [3.39, 13.39, 45.25], [0.95, 16.47, 43.48], [0.96, 13.41, 43.48], [3.86, 16.21, 43.41], [3.86, 13.67, 43.41], [1.81, 14.94, 42.71], [3.36, 14.94, 42.69], [3.87, 11.85, 42.59], [1.01, 11.85, 42.33], [3.85, 14.94, 41.23], [0.99, 14.94, 40.98], [1.51, 11.85, 40.88], [3.05, 11.85, 40.85], [1.0, 10.58, 40.16], [1.0, 13.13, 40.16], [3.91, 10.32, 40.09], [3.91, 13.38, 40.09], [1.48, 16.47, 38.32], [1.48, 13.41, 38.32], [3.43, 16.21, 38.25], [3.43, 13.67, 38.25], [0.62, 14.94, 37.55], [3.94, 14.94, 37.53], [3.42, 11.85, 37.42], [1.42, 11.85, 37.17], [3.44, 14.94, 36.07], [1.44, 14.94, 35.82], [0.93, 11.85, 35.72], [4.24, 11.85, 35.69], [1.43, 10.58, 35.0], [1.43, 13.13, 35.0], [3.39, 10.32, 34.93], [3.38, 13.38, 34.93], [0.96, 16.49, 33.12], [1.0, 13.45, 33.14], [3.87, 16.21, 33.05], [3.88, 13.68, 33.1], [1.83, 14.95, 32.33], [3.38, 14.93, 32.33], [4.0, 11.86, 32.37], [1.13, 11.9, 32.02], [3.9, 14.88, 30.88], [1.05, 15.03, 30.56], [1.73, 11.82, 30.6], [3.27, 11.83, 30.66], [1.25, 10.54, 29.9], [1.31, 13.1, 29.8], [4.18, 10.41, 29.83], [4.19, 13.28, 29.85]], "largest_force_eV_per_A": 0.039}, "notes_on_the_results": {"warnings": ["The comparison with measurements had no search of the whole zone, and took every spin–orbit shift from r²SCAN, so it doesn't test how the edges of BaMg₂Bi₂ are found here."]}, "run_times": ["structure search with the learned potential PET-MAD and D3 (252 atoms): 1,234 s on 16 vCPUs (AMD EPYC).", "r²SCAN+rVV10 potentials and edges of a bulk crystal in our DFT code, 2 runs (5 to 32 atoms): 4 to 7 s each on 16 vCPUs (AMD EPYC).", "HSE06 band edges of a bulk crystal in our DFT code (5 atoms): 9 s on 16 vCPUs (AMD EPYC).", "HSE06 band edges of a bulk crystal in our DFT code (32 atoms): 6 s on 60 vCPUs (AMD EPYC).", "r²SCAN+rVV10 relaxation of a slab in our DFT code, 3 runs (60 to 252 atoms): 115 to 1,878 s each on 16 vCPUs (AMD EPYC, Intel Xeon).", "r²SCAN+rVV10 single point of a slab in our DFT code (252 atoms): 385 s on 60 vCPUs (Intel Xeon).", "r²SCAN+rVV10 single point of a slab in our DFT code, 2 runs (60 to 192 atoms): 85 to 179 s each on 16 vCPUs (AMD EPYC, Intel Xeon).", "HSE06 band edges of BaMg₂Bi₂, at listed points and over the zone, in our DFT code (5 atoms): 14 s on 16 vCPUs (Intel Xeon).", "HSE06 band edges of BaMg₂Bi₂ over the zone, without and with spin–orbit coupling, each started from r²SCAN, in our DFT code (5 atoms): 392 s on 16 vCPUs (Intel Xeon).", "HSE06 band edges of Li₃PO₄, at listed points and over the zone, in our DFT code (32 atoms): 16 s on 16 vCPUs (AMD EPYC)."]}